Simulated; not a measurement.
{"material": "P4/nmm BaHfN₂(001) on Fm-3m CaSe(100)", "family": "junctions of semiconductors and insulators", "design": {"substrate": "CaSe", "film": "BaHfN2", "fit": 1}, "method": "One abrupt interface between two stoichiometric slabs in vacuum, at 0 K, with the film strained to the substrate. Indices are on the axes of each space group's standard setting. Each crystal was relaxed beforehand in r²SCAN+rVV10 in VASP. The learned potential PET-MAD ranked its faces and endings, and with D3 chose the arrangement, and but for magnetic metals and some other magnets set the film's thinning and inner displacements and each slab's far face, which DFT holds as they are. r²SCAN+rVV10 in our DFT code (PAW, 480 eV, dipole correction) relaxed up to 6 Å on each side of the interface, and the same atoms of each slab alone, for up to three pairs of endings. The values are those of the pair with the highest work of separation less the cost of its two cuts, which is the potential's less what the bare slabs gain in DFT. Band edges are those of the unstrained bulk crystals in HSE06, plus any spin–orbit shift from r²SCAN in VASP, lined up by the atoms' potentials in each slab's middle, and followed to the interface along any field there.", "check_against_measurements": {"summary": "The valence offsets were compared with published measurements on 103 pairs, whatever face was measured, and the conduction offsets on 40, many of them derived from measured gaps. They were 0.91 and 0.93 eV off (root mean square). Half of the valence offsets were within 0.38 eV, but 19 missed by over 1 eV, and the worst by 3.9 eV. Sorted afterwards, those with a face that is said to be made neutral by a partly filled plane, or with a warning of a field, did no better than predicting no change, and those with a gap of over 6 eV were about 1.2 eV off. The work and the dipole are unchecked. About a fifth of the library was added after this comparison: most of its magnets, ordered alloys and semimetals, every crystal of over 24 atoms, and those with Pr, Nd or a noble gas.", "properties": {"valence offset": {"bar": "missed, with a mean error in a change of 0.92 eV, against a bar of 0.35 and 1.76 for predicting no change", "least_change_taken_as_resolved": "0.95 eV"}, "conduction offset": {"bar": "missed, with a mean error in a change of 0.70 eV, against a bar of 0.35 and 1.42 for predicting no change", "least_change_taken_as_resolved": "0.95 eV"}}}, "known_limit": "Our DFT code often warns that a k-mesh, which is shifted off Γ, lacks the crystal's symmetry. For 107 bulk crystals with that warning, the HSE06 gaps were within 0.1 eV of VASP's. Its effect on the slabs is untested.", "warnings": ["Nothing tests how far the two crystals would react in time, or whether this interface could be grown. Other faces, endings or oxygen contents can give very different values."], "substrate": {"formula": "CaSe", "space_group": "Fm-3m", "lattice_lengths_A": [5.92, 5.92, 5.92], "face": "(100)", "cells_in_the_ending": 1, "outer_planes_before_relaxing": "CaSe, CaSe at 3.0 Å", "on_the_relaxed_bare_face": "each element's outermost atom lies at a depth of 0.0 Å for Se and 0.1 Å for Ca", "hse06_gap_eV": 2.85, "r2scan_rvv10_gap_without_spin_orbit_coupling_eV": 2.46, "spin_orbit_coupling_included": true, "bare_ionisation_energy_eV": 5.04, "bare_electron_affinity_eV": 2.19}, "film": {"formula": "BaHfN2", "space_group": "P4/nmm", "lattice_lengths_A": [4.123, 4.123, 8.356], "face": "(001)", "cells_in_the_ending": 1, "outer_planes_before_relaxing": "BaN, Hf at 2.2 Å, N₂ at 2.9 Å", "on_the_relaxed_bare_face": "each element's outermost atom lies at a depth of 0.0 Å for Ba, 0.3 Å for N and 2.2 Å for Hf", "note": "The lattice lengths are the unstrained crystal's, and the bare levels the strained film's.", "hse06_gap_eV": 2.14, "r2scan_rvv10_gap_without_spin_orbit_coupling_eV": 1.6, "spin_orbit_coupling_included": true, "bare_ionisation_energy_eV": 2.71, "bare_electron_affinity_eV": 0.57}, "fit": "1 cell of BaHfN₂(001) on 1 of CaSe(100), with [010] along [011], in 17.5 Å² and 38 atoms; the film is strained by +1.5% and +1.5% in the plane and −1.4% along its normal", "values": {"valence_offset_eV": -0.21, "conduction_offset_eV": -0.91, "work_of_separation_J_per_m2": 1.05, "shortest_distance_across_A": 2.76, "interface_dipole_eV": -2.54, "alignment": "staggered (type II), with the lower conduction edge in BaHfN₂ and the higher valence edge in CaSe"}, "standard_errors": {}, "definitions": {"valence_offset_eV": "The film's valence edge less the substrate's.", "conduction_offset_eV": "The film's conduction edge less the substrate's.", "work_of_separation_J_per_m2": "The energy to part the interface into two relaxed slabs, with the film still strained.", "shortest_distance_across_A": "The shortest distance between an atom of the substrate and one of the film.", "interface_dipole_eV": "How far joining raises the film's levels against the substrate's, from where a common vacuum level puts them."}, "search": ["the learned potential PET-MAD, with D3's dispersion, relaxed 32 placings, and has a work of separation of 1.09 J/m² for this one", "CaSe ends, before relaxing and in one cell of its face, in CaSe, CaSe at 3.0 Å", "BaHfN₂ ends, before relaxing and in one cell of its face, in BaN, Hf at 2.2 Å, N₂ at 2.9 Å"], "other_endings": [], "bonding": "shortest distance across 2.76 Å (N–Ca, the film's atom first); contacts within 1.17 times their covalent radii and 0.7 Å of both atoms' shortest: N–Ca 5.7 per nm² at 2.76 Å, Ba–Se 5.7 per nm² at 3.01 Å", "structure": {"cell_A": [[4.186, 0.0, 0.0], [0.0, 4.186, 0.0], [0.0, 0.0, 56.0]], "symbols": "Ca Se Ca Se Ca Se Ca Se Ca Se Ca Se Ca Se Ba N Hf N N Hf N Ba Ba N Hf N N Hf N Ba Ba N Hf N N Hf N Ba", "substrate_atoms": 14, "positions_from_the_learned_potential_A": [[0.0, 4.19, 6.72], [2.09, 2.09, 6.6], [2.09, 2.09, 9.57], [4.18, 4.19, 9.61], [0.0, 0.0, 12.55], [2.09, 2.09, 12.55], [2.09, 2.09, 15.51], [0.0, 0.0, 15.51], [0.0, 0.0, 18.47], [2.09, 2.09, 18.47], [2.09, 2.1, 21.38], [0.0, 0.0, 21.47], [4.19, 0.01, 24.55], [2.09, 2.1, 24.27], [0.01, 0.01, 49.4], [2.09, 2.1, 49.09], [2.1, 2.11, 47.14], [2.1, 0.01, 46.45], [0.0, 2.11, 46.45], [0.0, 0.01, 45.76], [0.0, 0.01, 43.79], [2.09, 2.11, 43.6], [0.0, 0.01, 41.08], [2.1, 2.11, 40.88], [2.1, 2.11, 38.91], [2.09, 0.01, 38.22], [0.0, 2.11, 38.22], [0.0, 0.01, 37.52], [0.0, 0.01, 35.55], [2.09, 2.11, 35.35], [0.0, 0.01, 32.84], [2.1, 2.11, 32.64], [2.1, 2.1, 30.68], [2.1, 0.01, 29.97], [0.0, 2.1, 29.97], [0.0, 0.01, 29.27], [4.18, 0.01, 27.3], [2.1, 2.09, 27.28]], "relaxed_positions_A": [[0.0, 4.19, 6.72], [2.09, 2.09, 6.6], [2.09, 2.09, 9.57], [4.18, 4.19, 9.61], [0.0, 0.0, 12.55], [2.09, 2.09, 12.55], [2.09, 2.09, 15.51], [0.0, 0.0, 15.51], [0.0, 0.0, 18.47], [2.09, 2.09, 18.47], [2.09, 2.1, 21.38], [0.0, 0.0, 21.46], [4.19, 0.01, 24.55], [2.09, 2.1, 24.27], [0.01, 0.01, 49.4], [2.09, 2.1, 49.1], [2.1, 2.1, 47.14], [2.1, 0.01, 46.45], [0.0, 2.1, 46.45], [0.0, 0.01, 45.76], [0.0, 0.01, 43.8], [2.09, 2.1, 43.6], [0.0, 0.01, 41.08], [2.1, 2.1, 40.88], [2.09, 2.1, 38.91], [2.09, 0.01, 38.22], [0.0, 2.1, 38.22], [0.0, 0.01, 37.53], [0.0, 0.01, 35.55], [2.09, 2.1, 35.36], [0.0, 0.01, 32.84], [2.1, 2.1, 32.64], [2.09, 2.1, 30.68], [2.09, 0.01, 29.98], [0.0, 2.1, 29.98], [0.0, 0.01, 29.27], [4.19, 0.01, 27.31], [2.1, 2.1, 27.28]], "largest_force_eV_per_A": 0.018}, "run_times": ["structure search with the learned potential PET-MAD and D3 (38 atoms): 79 s on 16 vCPUs (AMD EPYC).", "r²SCAN+rVV10 potentials and edges of a bulk crystal in our DFT code, 2 runs (2 to 8 atoms): 6 to 9 s each on 16 vCPUs (AMD EPYC).", "HSE06 band edges of a bulk crystal in our DFT code, 2 runs (2 to 8 atoms): 5 to 8 s each on 16 vCPUs (AMD EPYC, Intel Xeon).", "r²SCAN+rVV10 relaxation of a slab in our DFT code, 3 runs (14 to 38 atoms): 19 to 70 s each on 16 vCPUs (Intel Xeon).", "r²SCAN+rVV10 single point of a slab in our DFT code, 3 runs (14 to 38 atoms): 23 to 69 s each on 16 vCPUs (Intel Xeon)."]}